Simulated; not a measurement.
{"series": "The (110) films of CuAl2 (θ phase) with both faces ending in Al that, as cut, lies 1.35 Å above the next layer, of Al, with N on the upper face", "what_changes": "the thickness", "about": "These values are gathered from the members' own records, and the series may have further members that aren't given here. A pair of members is compared in the methods that have both. The methods disagree on it if two put it in opposite orders, each by more than any stated margin, and it's otherwise too close to tell if one is within that margin. Signs are counted likewise. A percentage is null where the mean size is within the margin. Agreement between methods doesn't show that they're right.", "quantities": [{"quantity": "the ballistic conductance per area along [001], in 1/(fΩ m²)", "methods_and_checks": ["Plane-wave DFT in VASP, for perfect, free-standing cuts through the crystal, relaxed in r²SCAN, and scaled to each other method's lattice. The cover has one atom in each repeat of the bare film, or 4.9 per nm². It's perfectly ordered, so it changes the bands but scatters nothing. Its atoms lie 4.8 Å apart, in rows that are 4.2 Å apart and run at 0° to [001] and 61° to [1-1-1]. Sizes are nominal. The ballistic conductance counts the open channels at 300 K, and isn't a resistivity. It hasn't been checked against measurements."], "members": [{"member": "0.57 nm, of Al6Cu2N", "r²SCAN": 0.588, "PBEsol": 0.585, "RPBE": 0.581}, {"member": "0.99 nm, of Al10Cu4N", "r²SCAN": 0.537, "PBEsol": 0.519, "RPBE": 0.502}, {"member": "1.84 nm, of Al18Cu8N", "r²SCAN": 0.558, "PBEsol": 0.577, "RPBE": 0.563}, {"member": "3.11 nm, of Al30Cu14N", "r²SCAN": 0.607, "PBEsol": 0.635, "RPBE": 0.619}], "agreement": {"margin": 0.03, "all methods": {"on_each_member's_sign": {"agree": 4, "disagree": 0}, "on_each_pair's_order": {"agree": 3, "disagree": 0, "too_close_to_tell": 3}}, "PBEsol against r²SCAN": {"on_each_member's_sign": {"agree": 4, "disagree": 0}, "on_each_pair's_order": {"agree": 3, "disagree": 0, "too_close_to_tell": 3}, "mean_difference": 0.0065, "mean_absolute_difference_as_percent_of_the_mean_size": 3.0, "mean_absolute_difference_in_changes_between_members_as_percent_of_their_mean_size": 66.7}, "RPBE against r²SCAN": {"on_each_member's_sign": {"agree": 4, "disagree": 0}, "on_each_pair's_order": {"agree": 3, "disagree": 0, "too_close_to_tell": 3}, "mean_difference": -0.00625, "mean_absolute_difference_as_percent_of_the_mean_size": 2.6, "mean_absolute_difference_in_changes_between_members_as_percent_of_their_mean_size": 63.8}}}, {"quantity": "the ballistic conductance per area along [1-1-1], in 1/(fΩ m²)", "methods_and_checks": ["Plane-wave DFT in VASP, for perfect, free-standing cuts through the crystal, relaxed in r²SCAN, and scaled to each other method's lattice. The cover has one atom in each repeat of the bare film, or 4.9 per nm². It's perfectly ordered, so it changes the bands but scatters nothing. Its atoms lie 4.8 Å apart, in rows that are 4.2 Å apart and run at 0° to [001] and 61° to [1-1-1]. Sizes are nominal. The ballistic conductance counts the open channels at 300 K, and isn't a resistivity. It hasn't been checked against measurements."], "members": [{"member": "0.57 nm, of Al6Cu2N", "r²SCAN": 0.814, "PBEsol": 0.819, "RPBE": 0.797}, {"member": "0.99 nm, of Al10Cu4N", "r²SCAN": 0.54, "PBEsol": 0.546, "RPBE": 0.531}, {"member": "1.84 nm, of Al18Cu8N", "r²SCAN": 0.525, "PBEsol": 0.533, "RPBE": 0.528}, {"member": "3.11 nm, of Al30Cu14N", "r²SCAN": 0.565, "PBEsol": 0.596, "RPBE": 0.585}], "agreement": {"margin": 0.03, "all methods": {"on_each_member's_sign": {"agree": 4, "disagree": 0}, "on_each_pair's_order": {"agree": 4, "disagree": 0, "too_close_to_tell": 2}}, "PBEsol against r²SCAN": {"on_each_member's_sign": {"agree": 4, "disagree": 0}, "on_each_pair's_order": {"agree": 4, "disagree": 0, "too_close_to_tell": 2}, "mean_difference": 0.0125, "mean_absolute_difference_as_percent_of_the_mean_size": 2.0, "mean_absolute_difference_in_changes_between_members_as_percent_of_their_mean_size": 9.0}, "RPBE against r²SCAN": {"on_each_member's_sign": {"agree": 4, "disagree": 0}, "on_each_pair's_order": {"agree": 4, "disagree": 0, "too_close_to_tell": 2}, "mean_difference": -0.00075, "mean_absolute_difference_as_percent_of_the_mean_size": 2.0, "mean_absolute_difference_in_changes_between_members_as_percent_of_their_mean_size": 13.8}}}, {"quantity": "the adsorption energy over half a molecule, in eV", "methods_and_checks": ["Plane-wave DFT in VASP, for perfect, free-standing cuts through the crystal, relaxed in r²SCAN, and scaled to each other method's lattice. The cover has one atom in each repeat of the bare film, or 4.9 per nm². It's perfectly ordered, so it changes the bands but scatters nothing. Its atoms lie 4.8 Å apart, in rows that are 4.2 Å apart and run at 0° to [001] and 61° to [1-1-1]. Sizes are nominal. The ballistic conductance counts the open channels at 300 K, and isn't a resistivity. It hasn't been checked against measurements."], "members": [{"member": "0.57 nm, of Al6Cu2N", "r²SCAN": -0.96, "PBEsol": -0.9, "RPBE": -0.53}, {"member": "0.99 nm, of Al10Cu4N", "r²SCAN": -0.92, "PBEsol": -0.85, "RPBE": -0.53}, {"member": "1.84 nm, of Al18Cu8N", "r²SCAN": -0.95, "PBEsol": -0.91, "RPBE": -0.58}, {"member": "3.11 nm, of Al30Cu14N", "r²SCAN": -0.91, "PBEsol": -0.87, "RPBE": -0.52}], "agreement": {"margin": 0.03, "all methods": {"on_each_member's_sign": {"agree": 4, "disagree": 0}, "on_each_pair's_order": {"agree": 1, "disagree": 0, "too_close_to_tell": 5}}, "PBEsol against r²SCAN": {"on_each_member's_sign": {"agree": 4, "disagree": 0}, "on_each_pair's_order": {"agree": 2, "disagree": 0, "too_close_to_tell": 4}, "mean_difference": 0.0525, "mean_absolute_difference_as_percent_of_the_mean_size": 5.6, "mean_absolute_difference_in_changes_between_members_as_percent_of_their_mean_size": null}, "RPBE against r²SCAN": {"on_each_member's_sign": {"agree": 4, "disagree": 0}, "on_each_pair's_order": {"agree": 1, "disagree": 0, "too_close_to_tell": 5}, "mean_difference": 0.395, "mean_absolute_difference_as_percent_of_the_mean_size": 42.2, "mean_absolute_difference_in_changes_between_members_as_percent_of_their_mean_size": null}}}]}